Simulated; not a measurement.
{"material": "Pmmn Ag₃Sn(100) on P6₃/mmc LiO(0001)", "family": "metals on semiconductors and insulators", "design": {"substrate": "LiO", "film": "Ag3Sn", "fit": 1}, "method": "One abrupt interface between two stoichiometric slabs in vacuum, at 0 K, with the film strained to the substrate. Indices are on the axes of each space group's standard setting. Each crystal was relaxed beforehand in r²SCAN+rVV10 in VASP. The learned potential PET-MAD ranked its faces and endings, and with D3 chose the arrangement, and but for magnetic metals and some other magnets set the film's thinning and inner displacements and each slab's far face, which DFT holds as they are. r²SCAN+rVV10 in our DFT code (PAW, 480 eV, dipole correction) relaxed up to 6 Å on each side of the interface, and the same atoms of each slab alone, for up to three pairs of endings. The values are those of the pair with the highest work of separation less the cost of its two cuts, which is the potential's less what the bare slabs gain in DFT. Band edges are those of the unstrained bulk crystals in HSE06, plus any spin–orbit shift from r²SCAN in VASP, lined up by the atoms' potentials in each slab's middle, and followed to the interface along any field there.", "check_against_measurements": {"summary": "The barriers were compared with published measurements on 249 pairs, whatever face was measured and with a pair's two barriers related by its measured gap, and were 0.45 eV off for electrons and 0.53 for holes (root mean square), with the largest misses on wide gaps. Their differences between two substrates under one metal beat predicting none, though for electrons only narrowly without the gaps of over 5 eV, but those between two metals on one substrate didn't: they were 0.44 eV off against 0.38, though 70% of those measured at 0.2 eV or more had the right sign. The works were compared with those of 62 pairs, mostly from liquid drops on ceramics or glass and then raised by 28% (the median by which the solid metals' calculated surface energies exceed their liquids' measured surface tensions), and were 0.76 J/m² too high on average, most of all on nitrides, SiC and diamond, and their differences were worse than predicting none (1.04 against 0.54 J/m²). The dipole is unchecked. Where two metals' barriers were calculated to differ by 0.65 eV or more, the measured difference was typically a third of that, so a ranking of metals is the calculation's, and may not hold in real contacts. The 25 electron barriers that were calculated at 0.6 eV or less, with 1.5 eV or more for holes, were 0.5 eV too low on average. About a fifth of the library was added after this comparison: most of its magnets, ordered alloys and semimetals, every crystal of over 24 atoms, and those with Pr, Nd or a noble gas. Eleven electron barriers with those metals, seven of them Cr's, were then 0.77 eV off, or 0.43 without Cr on BN, which was 2.2 eV too low. Three more were stopped unfinished.", "properties": {"electron barrier": {"bar": "missed, with an error in a change of substrate of 0.63 eV, against a bar of 0.40 and 1.31 for predicting no change", "least_change_taken_as_resolved": "0.65 eV"}, "hole barrier": {"bar": "missed, with an error in a change of substrate of 0.80 eV, against a bar of 0.40 and 1.71 for predicting no change", "least_change_taken_as_resolved": "0.8 eV"}}, "failed": {"a barrier's change between two metals on one substrate": "an error of 0.44 eV, against a bar of 0.40 and 0.38 for predicting no change", "work of separation": "an error in a change of 1.04 J/m², against a bar of 0.45 and 0.54 for predicting no change"}}, "warnings": ["Nothing tests how far the two crystals would react in time, or whether this interface could be grown. Other faces, endings or oxygen contents can give very different values."], "caution": "Some of these results are doubtful; see the notes after them.", "substrate": {"formula": "LiO", "space_group": "P6_3/mmc", "lattice_lengths_A": [3.1, 3.1, 7.562], "face": "(0001)", "cells_in_the_ending": 2, "outer_planes_before_relaxing": "Li, O₂ at 1.1 Å, Li₂ at 1.9 Å, O₂ at 2.7 Å", "on_the_relaxed_bare_face": "each element's outermost atom lies at a depth of 0.0 Å for Li and 0.6 Å for O", "hse06_gap_eV": 4.36, "r2scan_rvv10_gap_without_spin_orbit_coupling_eV": 2.72, "spin_orbit_coupling_included": false, "bare_ionisation_energy_eV": 4.11, "bare_electron_affinity_eV": -0.25}, "film": {"formula": "Ag3Sn", "space_group": "Pmmn", "lattice_lengths_A": [4.764, 6.022, 5.165], "face": "(100)", "cells_in_the_ending": 1, "outer_planes_before_relaxing": "Ag₃Sn, Ag₃Sn at 2.4 Å", "on_the_relaxed_bare_face": "each element's outermost atom lies at a depth of 0.0 Å for Sn and 0.2 Å for Ag", "note": "The lattice lengths are the unstrained crystal's, and the bare levels the strained film's.", "bare_work_function_eV": 4.49}, "fit": "1 cell of Ag₃Sn(100) on 4 of LiO(0001), with [001] along [01-10], in 33.3 Å² and 100 atoms; the film is strained by +4.0% and +3.0% in the plane and −3.2% along its normal", "values": {"electron_barrier_eV": 3.22, "hole_barrier_eV": 1.14, "work_of_separation_J_per_m2": 0.56, "shortest_distance_across_A": 2.79, "interface_dipole_eV": 1.52}, "standard_errors": {}, "definitions": {"electron_barrier_eV": "The substrate's conduction edge less the Fermi level.", "hole_barrier_eV": "The Fermi level less the substrate's valence edge.", "work_of_separation_J_per_m2": "The energy to part the interface into two relaxed slabs, with the film still strained.", "shortest_distance_across_A": "The shortest distance between an atom of the substrate and one of the film.", "interface_dipole_eV": "How far joining raises the film's levels against the substrate's, from where a common vacuum level puts them."}, "search": ["the learned potential PET-MAD, with D3's dispersion, relaxed 32 placings, and has a work of separation of 0.74 J/m² for this one", "LiO(0001) is made neutral by a partly filled outer plane, and ends, before relaxing and in 2 cells of its face, in Li, O₂ at 1.1 Å, Li₂ at 1.9 Å, O₂ at 2.7 Å", "Ag₃Sn ends, before relaxing and in one cell of its face, in Ag₃Sn, Ag₃Sn at 2.4 Å"], "other_endings": [], "bonding": "shortest distance across 2.79 Å (Ag–Li, the film's atom first); contacts within 1.17 times their covalent radii and 0.7 Å of both atoms' shortest: Ag–Li 12.0 per nm² at 2.79–2.83 Å", "structure": {"cell_A": [[-4.651, -2.685, 0.0], [3.1, -5.37, 0.0], [0.0, 0.0, 43.2]], "symbols": "Li O O Li Li O O Li Li O O Li Li O O Li Li O O Li Li O O Li Li O O Li Li O O Li Li O O Li Li O O Li Li O O Li Li O O Li Li O O Li Li O O Li Li O O Li Li O O Li Li O O Li Li O O Li Li O O Li Li O O Li Ag Ag Ag Sn Ag Ag Ag Sn Ag Ag Ag Sn Ag Ag Ag Sn Ag Ag Ag Sn", "substrate_atoms": 80, "positions_from_the_learned_potential_A": [[1.52, -2.71, 6.76], [-1.48, -0.86, 7.49], [-3.14, -3.61, 7.34], [-0.08, -1.84, 8.24], [-1.46, -4.42, 8.02], [-1.53, -0.89, 9.02], [-3.13, -3.59, 8.86], [-3.09, -5.37, 10.04], [-1.56, -2.69, 10.05], [-0.0, -1.79, 11.16], [-1.55, -4.48, 11.16], [-1.55, -0.9, 11.93], [-3.1, -3.58, 11.93], [-0.0, -1.79, 12.7], [-1.55, -4.48, 12.7], [1.55, -2.69, 13.82], [-1.55, -2.69, 13.82], [-1.55, -0.9, 14.94], [-3.1, -3.58, 14.94], [-0.0, -1.79, 15.71], [-1.55, -4.48, 15.71], [-1.55, -0.9, 16.48], [-3.1, -3.58, 16.48], [1.55, -2.69, 17.6], [-1.55, -2.69, 17.6], [-0.0, -1.79, 18.72], [-1.55, -4.48, 18.72], [-1.55, -0.9, 19.49], [-3.1, -3.58, 19.49], [-0.0, -1.79, 20.24], [-1.55, -4.48, 20.24], [1.52, -2.7, 21.38], [-1.54, -2.68, 21.39], [-1.57, -0.91, 22.49], [-3.08, -3.57, 22.41], [0.1, -1.73, 23.39], [-1.61, -4.52, 23.2], [-1.58, -0.91, 24.01], [-3.01, -3.53, 23.93], [-1.56, -2.69, 24.72], [-0.03, -0.02, 6.76], [0.07, -3.54, 7.49], [-1.59, -6.29, 7.34], [1.47, -4.53, 8.24], [0.09, -7.1, 8.02], [0.02, -3.57, 9.02], [-1.58, -6.28, 8.86], [-4.64, -2.68, 10.04], [-0.01, -5.38, 10.05], [1.55, -4.48, 11.16], [-0.0, -7.16, 11.16], [-0.0, -3.58, 11.93], [-1.55, -6.27, 11.93], [1.55, -4.48, 12.7], [-0.0, -7.16, 12.7], [0.0, 0.0, 13.82], [-0.0, -5.37, 13.82], [-0.0, -3.58, 14.94], [-1.55, -6.27, 14.94], [1.55, -4.48, 15.71], [-0.0, -7.16, 15.71], [-0.0, -3.58, 16.48], [-1.55, -6.27, 16.48], [0.0, 0.0, 17.6], [-0.0, -5.37, 17.6], [1.55, -4.48, 18.72], [-0.0, -7.16, 18.72], [-0.0, -3.58, 19.49], [-1.55, -6.27, 19.49], [1.55, -4.48, 20.24], [-3.1, -1.79, 20.24], [-0.02, -0.02, 21.37], [0.01, -5.37, 21.38], [-0.02, -3.59, 22.49], [-1.54, -6.26, 22.4], [1.65, -4.42, 23.36], [-3.17, -1.83, 23.2], [-0.03, -3.6, 24.01], [-1.47, -6.22, 23.93], [-0.0, -5.37, 24.72], [-3.79, -3.97, 36.16], [0.76, -6.66, 36.17], [-0.75, -4.07, 36.17], [-2.28, -6.68, 36.44], [0.82, -4.89, 33.91], [-0.79, -7.55, 33.92], [-2.28, -4.96, 33.92], [-0.78, -2.23, 33.94], [-3.82, -4.0, 31.61], [0.78, -6.7, 31.61], [-0.77, -4.02, 31.61], [-2.28, -6.69, 31.61], [0.81, -4.9, 29.34], [-0.8, -7.58, 29.3], [-2.32, -4.95, 29.3], [-0.74, -2.21, 29.3], [-3.77, -3.96, 26.94], [0.77, -6.68, 27.11], [-0.75, -4.05, 27.11], [-2.27, -6.68, 26.77]], "relaxed_positions_A": [[1.52, -2.71, 6.76], [-1.48, -0.86, 7.49], [-3.14, -3.61, 7.34], [-0.08, -1.84, 8.24], [-1.46, -4.42, 8.02], [-1.53, -0.89, 9.02], [-3.13, -3.59, 8.86], [-3.09, -5.37, 10.04], [-1.56, -2.69, 10.05], [0.0, -1.79, 11.16], [-1.55, -4.48, 11.16], [-1.55, -0.9, 11.93], [-3.1, -3.58, 11.93], [0.0, -1.79, 12.7], [-1.55, -4.48, 12.7], [1.55, -2.69, 13.82], [-1.55, -2.69, 13.82], [-1.55, -0.9, 14.94], [-3.1, -3.58, 14.94], [0.0, -1.79, 15.71], [-1.55, -4.48, 15.71], [-1.55, -0.9, 16.48], [-3.1, -3.58, 16.48], [1.55, -2.69, 17.6], [-1.55, -2.69, 17.6], [0.0, -1.79, 18.72], [-1.55, -4.48, 18.72], [-1.55, -0.9, 19.49], [-3.1, -3.58, 19.49], [-0.0, -1.79, 20.25], [-1.55, -4.48, 20.25], [1.52, -2.69, 21.37], [-1.54, -2.68, 21.4], [-1.58, -0.91, 22.55], [-3.1, -3.58, 22.45], [0.1, -1.73, 23.41], [-1.63, -4.52, 23.21], [-1.56, -0.9, 24.08], [-3.02, -3.53, 23.99], [-1.55, -2.69, 24.74], [-0.03, -0.02, 6.76], [0.07, -3.54, 7.49], [-1.59, -6.29, 7.34], [1.47, -4.53, 8.24], [0.09, -7.1, 8.02], [0.02, -3.57, 9.02], [-1.58, -6.28, 8.86], [-4.64, -2.68, 10.04], [-0.01, -5.38, 10.05], [1.55, -4.48, 11.16], [0.0, -7.16, 11.16], [0.0, -3.58, 11.93], [-1.55, -6.27, 11.93], [1.55, -4.48, 12.7], [0.0, -7.16, 12.7], [0.0, 0.0, 13.82], [0.0, -5.37, 13.82], [0.0, -3.58, 14.94], [-1.55, -6.27, 14.94], [1.55, -4.48, 15.71], [0.0, -7.16, 15.71], [0.0, -3.58, 16.48], [-1.55, -6.27, 16.48], [0.0, 0.0, 17.6], [0.0, -5.37, 17.6], [1.55, -4.48, 18.72], [0.0, -7.16, 18.72], [0.0, -3.58, 19.49], [-1.55, -6.27, 19.49], [1.55, -4.48, 20.25], [-3.1, -1.79, 20.25], [-0.02, -0.02, 21.37], [0.01, -5.37, 21.39], [-0.03, -3.6, 22.55], [-1.55, -6.27, 22.46], [1.64, -4.42, 23.37], [-3.17, -1.84, 23.21], [-0.01, -3.59, 24.08], [-1.47, -6.22, 24.0], [0.01, -5.36, 24.72], [-3.77, -3.96, 36.12], [0.77, -6.65, 36.13], [-0.73, -4.06, 36.13], [-2.26, -6.67, 36.4], [0.84, -4.88, 33.87], [-0.77, -7.54, 33.88], [-2.26, -4.95, 33.88], [-0.76, -2.22, 33.89], [-3.8, -3.99, 31.57], [0.8, -6.69, 31.57], [-0.75, -4.01, 31.57], [-2.27, -6.68, 31.57], [0.82, -4.89, 29.32], [-0.79, -7.58, 29.25], [-2.31, -4.94, 29.25], [-0.71, -2.2, 29.21], [-3.71, -3.93, 26.84], [0.77, -6.65, 27.08], [-0.72, -4.06, 27.08], [-2.25, -6.67, 26.66]], "largest_force_eV_per_A": 0.031}, "notes_on_the_results": {"known_limit": "Against measurements of liquid metals on crystals with a gap, this method's works of separation did worse than predicting no change. They are those of ideal, clean faces, and can be many times the measured ones, above all on diamond, SiC and nitrides. ", "warnings": ["LiO's bare levels, and so the dipole, are those of its partly filled plane, and may be far from a real surface's. So may the line-up, where the crystals hardly bond."]}, "run_times": ["structure search with the learned potential PET-MAD and D3 (100 atoms): 260 s on 16 vCPUs (AMD EPYC).", "r²SCAN+rVV10 potentials and edges of a bulk crystal in our DFT code (8 atoms): 4 s on 16 vCPUs (AMD EPYC).", "HSE06 band edges of a bulk crystal in our DFT code (8 atoms): 3 s on 16 vCPUs (AMD EPYC).", "r²SCAN+rVV10 relaxation of a slab in our DFT code, 3 runs (20 to 100 atoms): 52 to 227 s each on 16 vCPUs (Intel Xeon).", "r²SCAN+rVV10 single point of a slab in our DFT code, 3 runs (20 to 100 atoms): 55 to 203 s each on 16 vCPUs (Intel Xeon)."]}